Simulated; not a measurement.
{"formula": "CaIrPN", "space_group": "P4/nmm", "property": "Bader charges", "method": {"name": "r²SCAN, with Bader's analysis of the density", "program": "our DFT code", "known_error": "In our tests on over 100 crystals, our DFT code's and VASP's mean charges of an element differed by 0.01 e in the median, and by about 0.3 e at most, in perchlorates, where our DFT code's match a calculation with all the electrons."}, "notes": ["A Bader charge is not an oxidation state: in a salt it's usually smaller, and in an alloy it also counts how the atoms share the space.", "Our own script averages the atoms' charges, and gives any maximum of the density on a bond between two like atoms of a non-metal or metalloid to those atoms.", "Electrons between the atoms, as in an electride, count as an atom's unless the density has a maximum there.", "The values leave out spin–orbit coupling."], "structure": {"origin_choice": 2, "cell": {"a": 3.878, "c": 8.049}, "sites": [["Ca", "2c", 0.25, 0.25, 0.3486], ["Ir", "2a", 0.75, 0.25, 0], ["P", "2c", 0.25, 0.25, 0.8375], ["N", "2c", 0.25, 0.25, 0.6374]], "relaxed_in": "r²SCAN", "starting_structure": "a guess, made by putting other elements into another crystal's structure, and relaxing or resizing it with learned potentials"}, "values": {"mean_charges_e": {"Ca": 1.52, "Ir": -0.47, "P": 1.01, "N": -2.07}, "mean_basin_volumes_Å3": {"Ca": 12.8, "Ir": 18.3, "P": 10.5, "N": 18.9}}, "ground_state": {"method": "r²SCAN", "program": "our DFT code", "energy_above_hull_meV_per_atom": 0, "magnetic_order": "none"}, "run_times": {"this_property": ["Our DFT code, r²SCAN single point with Bader charges (8 atoms, 726 k-points): 18 s on 4 vCPUs (AMD EPYC)."]}}